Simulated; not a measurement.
{"material": "R-3m RbDyS₂(11-20) on P4/nmm SnO(001)", "family": "junctions of semiconductors and insulators", "design": {"substrate": "SnO", "film": "RbDyS2", "fit": 1}, "method": "One abrupt interface between two stoichiometric slabs in vacuum, at 0 K, with the film strained to the substrate. Indices are on the axes of each space group's standard setting. Each crystal was relaxed beforehand in r²SCAN+rVV10 in VASP. The learned potential PET-MAD ranked its faces and endings, and with D3 chose the arrangement, and but for magnetic metals and some other magnets set the film's thinning and inner displacements and each slab's far face, which DFT holds as they are. r²SCAN+rVV10 in our DFT code (PAW, 480 eV, dipole correction) relaxed up to 6 Å on each side of the interface, and the same atoms of each slab alone, for up to three pairs of endings. The values are those of the pair with the highest work of separation less the cost of its two cuts, which is the potential's less what the bare slabs gain in DFT. Band edges are those of the unstrained bulk crystals in HSE06, plus any spin–orbit shift from r²SCAN in VASP, lined up by the atoms' potentials in each slab's middle, and followed to the interface along any field there.", "check_against_measurements": {"summary": "The valence offsets were compared with published measurements on 103 pairs, whatever face was measured, and the conduction offsets on 40, many of them derived from measured gaps. They were 0.91 and 0.93 eV off (root mean square). Half of the valence offsets were within 0.38 eV, but 19 missed by over 1 eV, and the worst by 3.9 eV. Sorted afterwards, those with a face that is said to be made neutral by a partly filled plane, or with a warning of a field, did no better than predicting no change, and those with a gap of over 6 eV were about 1.2 eV off. The work and the dipole are unchecked. About a fifth of the library was added after this comparison: most of its magnets, ordered alloys and semimetals, every crystal of over 24 atoms, and those with Pr, Nd or a noble gas.", "properties": {"valence offset": {"bar": "missed, with a mean error in a change of 0.92 eV, against a bar of 0.35 and 1.76 for predicting no change", "least_change_taken_as_resolved": "0.95 eV"}, "conduction offset": {"bar": "missed, with a mean error in a change of 0.70 eV, against a bar of 0.35 and 1.42 for predicting no change", "least_change_taken_as_resolved": "0.95 eV"}}}, "known_limit": "Where our DFT code holds a lanthanide's 4f shell in the core, it uses pslibrary's PAW files with an added f projector. That projector was set by agreement with VASP, so a repeat in VASP isn't wholly independent.", "warnings": ["The 4f electrons of Dy are held in the core, as for a trivalent atom, by pslibrary's PAW files with an added f projector that was set by agreement with VASP.", "Nothing tests how far the two crystals would react in time, or whether this interface could be grown. Other faces, endings or oxygen contents can give very different values."], "caution": "Some of these results are doubtful; see the notes after them.", "substrate": {"formula": "SnO", "space_group": "P4/nmm", "lattice_lengths_A": [3.797, 3.797, 4.771], "face": "(001)", "cells_in_the_ending": 1, "outer_planes_before_relaxing": "Sn, O₂ at 1.2 Å, Sn at 2.3 Å", "on_the_relaxed_bare_face": "each element's outermost atom lies at a depth of 0.0 Å for Sn and 1.2 Å for O", "hse06_gap_eV": 0.24, "r2scan_rvv10_gap_without_spin_orbit_coupling_eV": -0.01, "spin_orbit_coupling_included": true, "bare_ionisation_energy_eV": 4.37, "bare_electron_affinity_eV": 4.12}, "film": {"formula": "RbDyS2", "space_group": "R-3m", "lattice_lengths_A": [4.041, 4.041, 22.827], "face": "(11-20)", "cells_in_the_ending": 1, "outer_planes_before_relaxing": "RbDyS₂, RbDyS₂ at 2.0 Å", "on_the_relaxed_bare_face": "each element's outermost atom lies at a depth of 0.0 Å for Rb, 0.3 Å for S and 0.8 Å for Dy", "note": "The lattice lengths are the unstrained crystal's, and the bare levels the strained film's.", "hse06_gap_eV": 3.14, "r2scan_rvv10_gap_without_spin_orbit_coupling_eV": 2.6, "spin_orbit_coupling_included": true, "bare_ionisation_energy_eV": 5.14, "bare_electron_affinity_eV": 2.0}, "fit": "2 cells of RbDyS₂(11-20) on 7 of SnO(001), with [2-201] along [120], in 100.9 Å² and 212 atoms; the film is strained by −0.3% and −5.0% in the plane and +2.5% along its normal", "values": {"valence_offset_eV": -1.18, "conduction_offset_eV": 1.72, "work_of_separation_J_per_m2": 0.36, "shortest_distance_across_A": 3.34, "interface_dipole_eV": -0.4, "alignment": "straddling (type I), with the lower conduction edge in SnO and the higher valence edge in SnO"}, "standard_errors": {}, "definitions": {"valence_offset_eV": "The film's valence edge less the substrate's.", "conduction_offset_eV": "The film's conduction edge less the substrate's.", "work_of_separation_J_per_m2": "The energy to part the interface into two relaxed slabs, with the film still strained.", "shortest_distance_across_A": "The shortest distance between an atom of the substrate and one of the film.", "interface_dipole_eV": "How far joining raises the film's levels against the substrate's, from where a common vacuum level puts them."}, "search": ["the learned potential PET-MAD, with D3's dispersion, relaxed 32 placings, and has a work of separation of 0.40 J/m² for this one", "SnO ends, before relaxing and in one cell of its face, in Sn, O₂ at 1.2 Å, Sn at 2.3 Å", "RbDyS₂ ends, before relaxing and in one cell of its face, in RbDyS₂, RbDyS₂ at 2.0 Å", "the potential has no spin, and was given Y in place of Dy"], "other_endings": [], "bonding": "shortest distance across 3.34 Å (Dy–Sn, the film's atom first); contacts within 1.17 times their covalent radii and 0.7 Å of both atoms' shortest: Dy–Sn 3.0 per nm² at 3.34–3.77 Å, Rb–Sn 5.9 per nm² at 3.57–3.90 Å", "structure": {"cell_A": [[3.797, 7.594, 0.0], [-11.392, 3.797, 0.0], [0.0, 0.0, 56.0]], "symbols": "Sn O O Sn Sn O O Sn Sn O O Sn Sn O O Sn Sn O O Sn Sn O O Sn Sn O O Sn Sn O O Sn Sn O O Sn Sn O O Sn Sn O O Sn Sn O O Sn Sn O O Sn Sn O O Sn Sn O O Sn Sn O O Sn Sn O O Sn Sn O O Sn Sn O O Sn Sn O O Sn Sn O O Sn Sn O O Sn Sn O O Sn Sn O O Sn Sn O O Sn Sn O O Sn Sn O O Sn Sn O O Sn Sn O O Sn Sn O O Sn Sn O O Sn Sn O O Sn Sn O O Sn Sn O O Sn Sn O O Sn Rb Dy S S Rb Dy S S Rb Dy S S Rb Dy S S Rb Dy S S Rb Dy S S Rb Dy S S Rb Dy S S Rb Dy S S Rb Dy S S Rb Dy S S Rb Dy S S Rb Dy S S Rb Dy S S Rb Dy S S Rb Dy S S Rb Dy S S Rb Dy S S", "substrate_atoms": 140, "positions_from_the_learned_potential_A": [[-7.6, 5.7, 7.2], [-7.6, 3.8, 8.36], [-5.7, 5.7, 8.36], [-5.7, 3.8, 9.52], [-7.59, 5.7, 12.11], [-7.59, 3.8, 13.26], [-5.7, 5.7, 13.26], [-5.7, 3.8, 14.41], [-7.59, 5.7, 16.88], [-7.59, 3.8, 18.03], [-5.7, 5.7, 18.03], [-5.7, 3.8, 19.18], [-7.59, 5.7, 21.65], [-7.59, 3.8, 22.8], [-5.7, 5.7, 22.8], [-5.7, 3.8, 23.95], [-7.66, 5.66, 26.7], [-7.66, 3.79, 27.88], [-5.69, 5.61, 27.71], [-5.69, 3.79, 28.88], [-7.6, 9.5, 7.2], [-7.6, 7.6, 8.36], [-5.7, 9.5, 8.36], [-5.7, 7.6, 9.52], [-7.59, 9.49, 12.11], [-7.59, 7.59, 13.26], [-5.7, 9.49, 13.26], [-5.7, 7.59, 14.41], [-7.59, 9.49, 16.88], [-7.59, 7.59, 18.03], [-5.7, 9.49, 18.03], [-5.7, 7.59, 19.18], [-7.59, 9.49, 21.65], [-7.59, 7.59, 22.8], [-5.7, 9.49, 22.8], [-5.7, 7.59, 23.95], [-7.59, 9.46, 26.61], [-7.62, 7.55, 27.9], [-5.71, 9.43, 27.76], [-5.67, 7.55, 28.89], [-3.8, 5.7, 7.2], [-3.8, 3.8, 8.36], [-1.9, 5.7, 8.36], [-1.9, 3.8, 9.52], [-3.8, 5.7, 12.11], [-3.8, 3.8, 13.26], [-1.9, 5.7, 13.26], [-1.9, 3.8, 14.41], [-3.8, 5.7, 16.88], [-3.8, 3.8, 18.03], [-1.9, 5.7, 18.03], [-1.9, 3.8, 19.18], [-3.8, 5.7, 21.65], [-3.8, 3.8, 22.8], [-1.9, 5.7, 22.8], [-1.9, 3.8, 23.95], [-3.75, 5.67, 26.59], [-3.72, 3.8, 27.88], [-1.88, 5.74, 27.79], [-1.84, 3.85, 29.02], [-3.8, 9.5, 7.2], [-3.8, 7.6, 8.36], [-5.7, 1.9, 8.36], [-1.9, 7.6, 9.52], [-3.8, 9.49, 12.11], [-3.8, 7.59, 13.26], [-5.7, 1.9, 13.26], [-1.9, 7.59, 14.41], [-3.8, 9.49, 16.88], [-3.8, 7.59, 18.03], [-5.7, 1.9, 18.03], [-1.9, 7.59, 19.18], [-3.8, 9.49, 21.65], [-3.8, 7.59, 22.8], [-5.7, 1.9, 22.8], [-1.9, 7.59, 23.95], [-3.83, 9.51, 26.58], [-3.78, 7.6, 27.58], [-5.69, 1.99, 27.7], [-1.91, 7.64, 28.9], [-0.0, 1.9, 7.2], [-0.01, 0.0, 8.36], [-9.5, 5.7, 8.36], [-9.5, 3.8, 9.52], [0.0, 1.9, 12.11], [0.0, 0.0, 13.26], [-9.49, 5.7, 13.26], [-9.49, 3.8, 14.41], [0.0, 1.9, 16.88], [0.0, 0.0, 18.03], [-9.49, 5.7, 18.03], [-9.49, 3.8, 19.18], [0.0, 1.9, 21.65], [0.0, 0.0, 22.8], [-9.49, 5.7, 22.8], [-9.49, 3.8, 23.95], [0.0, 1.9, 26.65], [-7.61, 11.34, 27.69], [-9.56, 5.71, 27.91], [-9.55, 3.72, 29.0], [-0.0, 5.7, 7.2], [-0.01, 3.8, 8.36], [1.89, 5.7, 8.36], [1.89, 3.8, 9.52], [0.0, 5.7, 12.11], [0.0, 3.8, 13.26], [1.9, 5.7, 13.26], [1.9, 3.8, 14.41], [0.0, 5.7, 16.88], [0.0, 3.8, 18.03], [1.9, 5.7, 18.03], [1.9, 3.8, 19.18], [0.0, 5.7, 21.65], [0.0, 3.8, 22.8], [1.9, 5.7, 22.8], [1.9, 3.8, 23.95], [-0.01, 5.72, 26.62], [0.02, 3.84, 27.72], [1.9, 5.68, 27.76], [1.85, 3.83, 28.94], [-3.8, 1.9, 7.2], [-0.01, 7.6, 8.36], [-1.9, 1.9, 8.36], [1.89, 7.6, 9.52], [-3.8, 1.9, 12.11], [0.0, 7.59, 13.26], [-1.9, 1.9, 13.26], [1.9, 7.59, 14.41], [-3.8, 1.9, 16.88], [0.0, 7.59, 18.03], [-1.9, 1.9, 18.03], [1.9, 7.59, 19.18], [-3.8, 1.9, 21.65], [0.0, 7.59, 22.8], [-1.9, 1.9, 22.8], [1.9, 7.59, 23.95], [-3.71, 1.93, 26.7], [0.03, 7.64, 27.89], [-1.82, 1.88, 27.91], [1.95, 7.54, 28.93], [-3.79, 7.46, 48.8], [-5.69, 3.67, 48.03], [-8.02, 4.7, 48.48], [-3.35, 2.64, 48.48], [-5.69, 10.32, 46.43], [0.01, 8.42, 46.48], [-2.53, 9.44, 46.3], [-5.05, 5.49, 46.3], [-3.79, 7.47, 44.22], [-5.69, 3.67, 44.22], [-8.16, 4.8, 44.29], [-3.22, 2.54, 44.29], [-5.69, 10.32, 42.2], [0.01, 8.42, 42.2], [-2.49, 9.55, 42.2], [-5.1, 5.39, 42.2], [-3.79, 7.47, 40.13], [-5.69, 3.67, 40.13], [-8.19, 4.8, 40.13], [-3.2, 2.54, 40.13], [-5.69, 10.32, 38.06], [0.01, 8.42, 38.06], [-2.49, 9.55, 38.06], [-5.1, 5.39, 38.06], [-3.79, 7.47, 36.03], [-5.69, 3.67, 36.03], [-8.16, 4.82, 35.99], [-3.22, 2.52, 35.98], [-5.7, 10.4, 33.87], [-0.02, 8.37, 33.79], [-2.54, 9.5, 33.97], [-5.05, 5.43, 33.98], [0.0, 1.8, 31.66], [-5.69, 3.67, 32.12], [-8.04, 4.8, 31.83], [-3.35, 2.55, 31.81], [0.0, 1.77, 48.8], [1.91, 5.57, 48.03], [-0.43, 6.6, 48.48], [-7.15, 8.34, 48.48], [-1.89, 4.62, 46.43], [-7.59, 6.52, 46.48], [1.26, 3.75, 46.3], [2.54, 7.39, 46.3], [0.01, 1.77, 44.22], [1.9, 5.57, 44.22], [-0.57, 6.7, 44.29], [-7.02, 8.24, 44.29], [-1.9, 4.62, 42.2], [-7.59, 6.52, 42.2], [1.31, 3.86, 42.2], [2.5, 7.28, 42.2], [0.0, 1.77, 40.13], [1.9, 5.57, 40.13], [-0.59, 6.7, 40.13], [-6.99, 8.23, 40.13], [-1.9, 4.62, 38.06], [-7.59, 6.52, 38.06], [1.31, 3.86, 38.06], [2.5, 7.28, 38.06], [0.01, 1.77, 36.01], [1.9, 5.57, 36.0], [-0.59, 6.68, 35.99], [-7.0, 8.26, 35.99], [-1.88, 4.54, 33.86], [-7.56, 6.56, 33.8], [1.3, 3.79, 33.94], [2.5, 7.35, 33.93], [-3.78, 7.45, 31.88], [1.91, 5.56, 32.07], [-0.51, 6.53, 31.84], [-7.06, 8.41, 31.87]], "relaxed_positions_A": [[-7.6, 5.7, 7.2], [-7.6, 3.8, 8.36], [-5.7, 5.7, 8.36], [-5.7, 3.8, 9.52], [-7.59, 5.7, 12.11], [-7.59, 3.8, 13.26], [-5.7, 5.7, 13.26], [-5.7, 3.8, 14.41], [-7.59, 5.7, 16.88], [-7.59, 3.8, 18.03], [-5.7, 5.7, 18.03], [-5.7, 3.8, 19.18], [-7.59, 5.7, 21.65], [-7.59, 3.8, 22.8], [-5.7, 5.7, 22.8], [-5.7, 3.8, 23.95], [-7.67, 5.66, 26.59], [-7.66, 3.79, 27.77], [-5.69, 5.61, 27.6], [-5.69, 3.79, 28.78], [-7.6, 9.5, 7.2], [-7.6, 7.6, 8.36], [-5.7, 9.5, 8.36], [-5.7, 7.6, 9.52], [-7.59, 9.49, 12.11], [-7.59, 7.59, 13.26], [-5.7, 9.49, 13.26], [-5.7, 7.59, 14.41], [-7.59, 9.49, 16.88], [-7.59, 7.59, 18.03], [-5.7, 9.49, 18.03], [-5.7, 7.59, 19.18], [-7.59, 9.49, 21.65], [-7.59, 7.59, 22.8], [-5.7, 9.49, 22.8], [-5.7, 7.59, 23.95], [-7.6, 9.45, 26.51], [-7.63, 7.54, 27.79], [-5.71, 9.42, 27.66], [-5.67, 7.54, 28.79], [-3.8, 5.7, 7.2], [-3.8, 3.8, 8.36], [-1.9, 5.7, 8.36], [-1.9, 3.8, 9.52], [-3.8, 5.7, 12.11], [-3.8, 3.8, 13.26], [-1.9, 5.7, 13.26], [-1.9, 3.8, 14.41], [-3.8, 5.7, 16.88], [-3.8, 3.8, 18.03], [-1.9, 5.7, 18.03], [-1.9, 3.8, 19.18], [-3.8, 5.7, 21.65], [-3.8, 3.8, 22.8], [-1.9, 5.7, 22.8], [-1.9, 3.8, 23.95], [-3.75, 5.68, 26.48], [-3.72, 3.79, 27.75], [-1.88, 5.75, 27.68], [-1.84, 3.86, 28.9], [-3.8, 9.5, 7.2], [-3.8, 7.6, 8.36], [-5.7, 1.9, 8.36], [-1.9, 7.6, 9.52], [-3.8, 9.49, 12.11], [-3.8, 7.59, 13.26], [-5.7, 1.9, 13.26], [-1.9, 7.59, 14.41], [-3.8, 9.49, 16.88], [-3.8, 7.59, 18.03], [-5.7, 1.9, 18.03], [-1.9, 7.59, 19.18], [-3.8, 9.49, 21.65], [-3.8, 7.59, 22.8], [-5.7, 1.9, 22.8], [-1.9, 7.59, 23.95], [-3.83, 9.51, 26.47], [-3.79, 7.59, 27.48], [-5.69, 1.97, 27.6], [-1.91, 7.65, 28.8], [-0.0, 1.9, 7.2], [-0.01, 0.0, 8.36], [-9.5, 5.7, 8.36], [-9.5, 3.8, 9.52], [0.0, 1.9, 12.11], [0.0, 0.0, 13.26], [-9.49, 5.7, 13.26], [-9.49, 3.8, 14.41], [0.0, 1.9, 16.88], [0.0, 0.0, 18.03], [-9.49, 5.7, 18.03], [-9.49, 3.8, 19.18], [0.0, 1.9, 21.65], [0.0, 0.0, 22.8], [-9.49, 5.7, 22.8], [-9.49, 3.8, 23.95], [-0.0, 1.89, 26.54], [-7.61, 11.34, 27.58], [-9.57, 5.7, 27.79], [-9.55, 3.72, 28.89], [-0.0, 5.7, 7.2], [-0.01, 3.8, 8.36], [1.89, 5.7, 8.36], [1.89, 3.8, 9.52], [0.0, 5.7, 12.11], [0.0, 3.8, 13.26], [1.9, 5.7, 13.26], [1.9, 3.8, 14.41], [0.0, 5.7, 16.88], [0.0, 3.8, 18.03], [1.9, 5.7, 18.03], [1.9, 3.8, 19.18], [0.0, 5.7, 21.65], [0.0, 3.8, 22.8], [1.9, 5.7, 22.8], [1.9, 3.8, 23.95], [0.0, 5.72, 26.52], [0.01, 3.84, 27.6], [1.9, 5.68, 27.67], [1.85, 3.82, 28.85], [-3.8, 1.9, 7.2], [-0.01, 7.6, 8.36], [-1.9, 1.9, 8.36], [1.89, 7.6, 9.52], [-3.8, 1.9, 12.11], [0.0, 7.59, 13.26], [-1.9, 1.9, 13.26], [1.9, 7.59, 14.41], [-3.8, 1.9, 16.88], [0.0, 7.59, 18.03], [-1.9, 1.9, 18.03], [1.9, 7.59, 19.18], [-3.8, 1.9, 21.65], [0.0, 7.59, 22.8], [-1.9, 1.9, 22.8], [1.9, 7.59, 23.95], [-3.71, 1.92, 26.59], [0.04, 7.64, 27.79], [-1.82, 1.88, 27.79], [1.95, 7.55, 28.85], [-3.79, 7.47, 48.75], [-5.69, 3.68, 47.98], [-8.02, 4.71, 48.42], [-3.35, 2.65, 48.43], [-5.69, 10.32, 46.38], [0.01, 8.43, 46.43], [-2.53, 9.45, 46.25], [-5.05, 5.5, 46.25], [-3.79, 7.47, 44.17], [-5.69, 3.68, 44.17], [-8.16, 4.81, 44.24], [-3.22, 2.55, 44.24], [-5.69, 10.32, 42.15], [0.01, 8.42, 42.15], [-2.49, 9.56, 42.15], [-5.1, 5.39, 42.15], [-3.79, 7.48, 40.08], [-5.69, 3.68, 40.08], [-8.19, 4.81, 40.08], [-3.2, 2.55, 40.08], [-5.69, 10.32, 38.01], [0.01, 8.42, 38.01], [-2.49, 9.56, 38.01], [-5.1, 5.39, 38.01], [-3.79, 7.47, 35.99], [-5.69, 3.68, 36.0], [-8.16, 4.84, 35.94], [-3.22, 2.52, 35.93], [-5.7, 10.42, 33.82], [-0.03, 8.38, 33.76], [-2.54, 9.51, 33.93], [-5.05, 5.43, 33.94], [0.0, 1.81, 31.62], [-5.7, 3.68, 32.12], [-8.02, 4.83, 31.76], [-3.38, 2.53, 31.74], [0.0, 1.78, 48.75], [1.91, 5.58, 47.98], [-0.43, 6.61, 48.42], [-7.15, 8.34, 48.43], [-1.89, 4.63, 46.38], [-7.59, 6.53, 46.43], [1.26, 3.76, 46.25], [2.54, 7.4, 46.25], [0.01, 1.78, 44.17], [1.9, 5.58, 44.17], [-0.57, 6.71, 44.24], [-7.02, 8.24, 44.24], [-1.9, 4.63, 42.15], [-7.59, 6.52, 42.15], [1.31, 3.86, 42.15], [2.5, 7.29, 42.15], [0.0, 1.78, 40.08], [1.9, 5.58, 40.08], [-0.59, 6.71, 40.08], [-7.0, 8.24, 40.08], [-1.9, 4.63, 38.01], [-7.59, 6.52, 38.01], [1.31, 3.86, 38.01], [2.5, 7.29, 38.01], [0.0, 1.78, 35.97], [1.9, 5.58, 35.98], [-0.59, 6.69, 35.94], [-7.0, 8.26, 35.94], [-1.89, 4.53, 33.81], [-7.56, 6.58, 33.77], [1.31, 3.8, 33.89], [2.5, 7.36, 33.89], [-3.79, 7.46, 31.82], [1.91, 5.58, 32.06], [-0.51, 6.54, 31.81], [-7.07, 8.42, 31.83]], "largest_force_eV_per_A": 0.076}, "notes_on_the_results": {"warnings": ["r²SCAN all but closes SnO's gap, so its edges are less sure.", "In the slab of RbDyS₂, the elements' potentials have shifted from the bulk's by amounts that differ by 0.28 eV, and their mean places its edges."]}, "run_times": ["structure search with the learned potential PET-MAD and D3 (212 atoms): 358 s on 16 vCPUs (Intel Xeon).", "r²SCAN+rVV10 potentials and edges of a bulk crystal in our DFT code, 2 runs (4 atoms): 4 to 7 s each on 16 vCPUs (AMD EPYC, Intel Xeon).", "HSE06 band edges of a bulk crystal in our DFT code (4 atoms): 8 s on 16 vCPUs (AMD EPYC).", "HSE06 band edges of a bulk crystal in our DFT code (4 atoms): 16 s on 16 vCPUs (AMD EPYC).", "r²SCAN+rVV10 relaxation of a slab in our DFT code, 3 runs (72 to 212 atoms): 100 to 618 s each on 16 vCPUs (Intel Xeon).", "r²SCAN+rVV10 single point of a slab in our DFT code (212 atoms): 258 s on 60 vCPUs (Intel Xeon).", "r²SCAN+rVV10 single point of a slab in our DFT code, 2 runs (72 to 140 atoms): 78 to 107 s each on 16 vCPUs (AMD EPYC, Intel Xeon)."]}